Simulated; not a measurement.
{"formula": "Ca2TeAt2", "space_group": "P-3m1", "property": "orbital make-up of the electronic states", "method": {"name": "r²SCAN+rVV10, with Löwdin's projections of the states", "program": "our DFT code", "known_error": "In our tests on 61 crystals, our DFT code and VASP agreed within 0.05 eV on a centre and 1 point on a share nine times in ten, but another choice of orbitals often changes a share by 10 to 60% of itself, and typically moves a centre by 0.1 eV, or by 0.3 for an early metal's d and 0.7 for a metal's p."}, "notes": ["Our DFT code projects the states on free atoms' orbitals, made orthogonal by Löwdin's method, and our own script averages over energy, so counts and shares are approximate.", "A shell's centre is the mean energy of the middle 80% of its filled states, over all its element's atoms, and its marks are the means around their 10% and 90% points. Its count includes its share of the bonds, so a formally empty shell has one too.", "Energies are from the valence-band top, and states are counted down to −17 eV. A shell may have gaps between its marks, so its centre is a mean and needn't be a level. Weight in a distant band can pull a mark far out, and the centre too.", "The shares of the highest filled and the lowest empty state are means over any states that are degenerate with them. Those within 0.3 eV can differ, since a flatter band nearby can outweigh that state.", "The rest of the states lies in shells that aren't named, such as most elements' outer s, or in no orbital, as between the atoms. Most metals' empty p shells aren't projected on, so their neighbours' counts and shares take in part of that weight.", "The empty d shell of Ca is projected on for the shares, and not for the counts.", "The d shell of Ca is wide enough to take in part of the neighbours' states, so its weight in the filled states can be too high.", "These states are calculated without spin–orbit coupling, which would split At 6p and Te 5p.", "The remaining notes are on the crystal's structure and ground state.", "Nearly all the compounds of At from which the hull is built are copies of like elements' compounds, so a missing competing phase is likelier than usual.", "Spin–orbit coupling, left out unless a result names it, is strong in At. In our r²SCAN tests it raised four astatides' formation energies by 0.2 eV per At atom, lowered KAtF₄'s by as much, and narrowed the astatides' gaps by up to 0.9 eV.", "The gap in r²SCAN+rVV10 is typically 20 to 30% too narrow, by our tests.", "With spin–orbit coupling a gap in r²SCAN+rVV10 is usually too narrow, so it needn't be nearer the real one than the gap without."], "structure": {"cell": {"a": 4.516, "c": 10.926}, "sites": [["Ca", "2d", "1/3", "2/3", 0.1671], ["Te", "1a", 0, 0, 0], ["At", "2d", "1/3", "2/3", 0.6603]], "relaxed_in": "r²SCAN+rVV10", "starting_structure": "a guess, made by putting other elements into another crystal's structure, with its cell estimated from like compounds, by learned potentials and a fit to DFT's volumes"}, "values": {"filled_shells": {"Te 5s": {"electrons_per_atom": 1.8, "centre_eV": -9.85, "lower_mark_eV": -10.1, "upper_mark_eV": -9.7}, "Te 5p": {"electrons_per_atom": 5.4, "centre_eV": -1.39, "lower_mark_eV": -2.6, "upper_mark_eV": -0.6}, "At 6p": {"electrons_per_atom": 5.6, "centre_eV": -1.5, "lower_mark_eV": -2.5, "upper_mark_eV": -0.7}}, "shares_within_0.3_eV_of_the_valence_band_top_percent": {"At 6p": 48, "Te 5p": 47, "Ca 3d": 4, "the rest": 1}, "shares_within_0.3_eV_of_the_conduction_band_bottom_percent": {"Ca 3d": 86, "At 6p": 4, "Te 5p": 1, "the rest": 10}, "shares_of_the_highest_filled_state_percent": {"At 6p": 62, "Te 5p": 37, "the rest": 1}, "shares_of_the_lowest_empty_state_percent": {"Ca 3d": 87, "At 6p": 3, "the rest": 10}}, "ground_state": {"method": "r²SCAN+rVV10", "program": "our DFT code", "energy_above_hull_meV_per_atom": 2, "magnetic_order": "none"}, "notes_on_the_results": {"notes": ["The remaining notes are on the crystal's structure and ground state.", "The crystal's relaxation began in space group C2/m with 5 atoms in the primitive cell, and ended within 0.03 Å of the higher symmetry of space group P-3m1."]}, "run_times": {"this_property": ["Our DFT code, r²SCAN+rVV10 single point with density of states, 2 runs (5 atoms, 147 k-points, 980-point k-mesh for the density of states): 24 to 26 s each on 16 vCPUs (Intel Xeon).", "Of these, the runs added for the analysis of the shells (methods run: r²SCAN+rVV10) used 6.4 vCPU-minutes.", "Of these, the runs added for the analysis of the band edges (methods run: r²SCAN+rVV10) used 6.9 vCPU-minutes.", "A calculation may also rest on runs that weren't added for it."]}}